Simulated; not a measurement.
{"material": "Pm-3m YAg(100) on P4₂/nmc ZrO₂(001)", "family": "metals on semiconductors and insulators", "design": {"substrate": "ZrO2 P4_2/nmc", "film": "YAg", "fit": 1}, "method": "One abrupt interface between two stoichiometric slabs in vacuum, at 0 K, with the film strained to the substrate. Indices are on the axes of each space group's standard setting. Each crystal was relaxed beforehand in r²SCAN+rVV10 in VASP. The learned potential PET-MAD ranked its faces and endings, and with D3 chose the arrangement, and but for magnetic metals and some other magnets set the film's thinning and inner displacements and each slab's far face, which DFT holds as they are. r²SCAN+rVV10 in our DFT code (PAW, 480 eV, dipole correction) relaxed up to 6 Å on each side of the interface, and the same atoms of each slab alone, for up to three pairs of endings. The values are those of the pair with the highest work of separation less the cost of its two cuts, which is the potential's less what the bare slabs gain in DFT. Band edges are those of the unstrained bulk crystals in HSE06, plus any spin–orbit shift from r²SCAN in VASP, lined up by the atoms' potentials in each slab's middle, and followed to the interface along any field there.", "check_against_measurements": {"summary": "The barriers were compared with published measurements on 249 pairs, whatever face was measured and with a pair's two barriers related by its measured gap, and were 0.45 eV off for electrons and 0.53 for holes (root mean square), with the largest misses on wide gaps. Their differences between two substrates under one metal beat predicting none, though for electrons only narrowly without the gaps of over 5 eV, but those between two metals on one substrate didn't: they were 0.44 eV off against 0.38, though 70% of those measured at 0.2 eV or more had the right sign. The works were compared with those of 62 pairs, mostly from liquid drops on ceramics or glass and then raised by 28% (the median by which the solid metals' calculated surface energies exceed their liquids' measured surface tensions), and were 0.76 J/m² too high on average, most of all on nitrides, SiC and diamond, and their differences were worse than predicting none (1.04 against 0.54 J/m²). The dipole is unchecked. Where two metals' barriers were calculated to differ by 0.65 eV or more, the measured difference was typically a third of that, so a ranking of metals is the calculation's, and may not hold in real contacts. The 25 electron barriers that were calculated at 0.6 eV or less, with 1.5 eV or more for holes, were 0.5 eV too low on average. About a fifth of the library was added after this comparison: most of its magnets, ordered alloys and semimetals, every crystal of over 24 atoms, and those with Pr, Nd or a noble gas. Eleven electron barriers with those metals, seven of them Cr's, were then 0.77 eV off, or 0.43 without Cr on BN, which was 2.2 eV too low. Three more were stopped unfinished.", "properties": {"electron barrier": {"bar": "missed, with an error in a change of substrate of 0.63 eV, against a bar of 0.40 and 1.31 for predicting no change", "least_change_taken_as_resolved": "0.65 eV"}, "hole barrier": {"bar": "missed, with an error in a change of substrate of 0.80 eV, against a bar of 0.40 and 1.71 for predicting no change", "least_change_taken_as_resolved": "0.8 eV"}}, "failed": {"a barrier's change between two metals on one substrate": "an error of 0.44 eV, against a bar of 0.40 and 0.38 for predicting no change", "work of separation": "an error in a change of 1.04 J/m², against a bar of 0.45 and 0.54 for predicting no change"}}, "known_limit": "Against measurements of liquid metals on crystals with a gap, this method's works of separation did worse than predicting no change. They are those of ideal, clean faces, and can be many times the measured ones, above all on diamond, SiC and nitrides.", "warnings": ["Nothing tests how far the two crystals would react in time, or whether this interface could be grown. Other faces, endings or oxygen contents can give very different values."], "substrate": {"formula": "ZrO2", "space_group": "P4_2/nmc", "lattice_lengths_A": [3.596, 3.596, 5.201], "face": "(001)", "cells_in_the_ending": 1, "outer_planes_before_relaxing": "O, Zr at 1.0 Å, O at 2.1 Å, O at 2.6 Å", "on_the_relaxed_bare_face": "each element's outermost atom lies at a depth of 0.0 Å for O and 0.9 Å for Zr", "hse06_gap_eV": 5.69, "r2scan_rvv10_gap_without_spin_orbit_coupling_eV": 4.58, "spin_orbit_coupling_included": true, "bare_ionisation_energy_eV": 8.9, "bare_electron_affinity_eV": 3.21}, "film": {"formula": "YAg", "space_group": "Pm-3m", "lattice_lengths_A": [3.61, 3.61, 3.61], "face": "(100)", "cells_in_the_ending": 1, "outer_planes_before_relaxing": "Y, Ag at 1.8 Å", "on_the_relaxed_bare_face": "each element's outermost atom lies at a depth of 0.0 Å for Y and 1.7 Å for Ag", "note": "The lattice lengths are the unstrained crystal's, and the bare levels the strained film's.", "bare_work_function_eV": 3.43}, "fit": "1 cell of YAg(100) on 1 of ZrO₂(001), with [001] along [100], in 12.9 Å² and 29 atoms; the film is strained by −0.4% and −0.4% in the plane and +0.5% along its normal", "values": {"electron_barrier_eV": 0.86, "hole_barrier_eV": 4.83, "work_of_separation_J_per_m2": 2.92, "shortest_distance_across_A": 2.31, "interface_dipole_eV": -0.64}, "standard_errors": {}, "definitions": {"electron_barrier_eV": "The substrate's conduction edge less the Fermi level.", "hole_barrier_eV": "The Fermi level less the substrate's valence edge.", "work_of_separation_J_per_m2": "The energy to part the interface into two relaxed slabs, with the film still strained.", "shortest_distance_across_A": "The shortest distance between an atom of the substrate and one of the film.", "interface_dipole_eV": "How far joining raises the film's levels against the substrate's, from where a common vacuum level puts them."}, "search": ["the learned potential PET-MAD, with D3's dispersion, relaxed 32 placings of 2 pairs of endings, and has a work of separation of 3.08 J/m² for this one", "ZrO₂ ends, before relaxing and in one cell of its face, in O, Zr at 1.0 Å, O at 2.1 Å, O at 2.6 Å", "YAg ends, before relaxing and in one cell of its face, in Y, Ag at 1.8 Å"], "other_endings": [], "bonding": "shortest distance across 2.31 Å (Y–O, the film's atom first); contacts within 1.17 times their covalent radii and 0.7 Å of both atoms' shortest: Y–O 15.5 per nm² at 2.31 Å", "structure": {"cell_A": [[3.596, 0.0, 0.0], [0.0, 3.596, 0.0], [0.0, 0.0, 44.8]], "symbols": "O Zr O O Zr O O Zr O O Zr O O Zr O O Zr O O Zr O Ag Y Ag Y Ag Y Ag Y", "substrate_atoms": 21, "positions_from_the_learned_potential_A": [[1.78, 0.01, 6.51], [1.78, 1.8, 7.45], [3.58, 1.81, 8.39], [1.78, 0.01, 9.12], [3.58, 0.0, 10.09], [3.59, 1.8, 11.1], [1.8, 0.0, 11.7], [1.8, 1.8, 12.71], [0.0, 1.8, 13.75], [1.8, 0.0, 14.27], [0.0, 0.0, 15.31], [0.0, 1.8, 16.35], [1.8, 0.0, 16.87], [1.8, 1.8, 17.91], [0.0, 1.8, 19.0], [1.8, 0.0, 19.5], [0.01, 3.59, 20.5], [3.55, 1.79, 21.59], [1.74, 3.59, 22.11], [1.77, 1.79, 23.06], [3.57, 1.8, 24.2], [1.77, 1.79, 38.29], [3.57, 3.58, 36.57], [1.77, 1.79, 34.74], [3.57, 3.59, 32.95], [1.77, 1.79, 31.14], [3.57, 3.59, 29.34], [1.77, 1.79, 27.59], [3.57, 3.6, 25.61]], "relaxed_positions_A": [[1.78, 0.01, 6.51], [1.78, 1.8, 7.45], [3.58, 1.81, 8.39], [1.78, 0.01, 9.12], [3.58, 0.0, 10.09], [3.59, 1.8, 11.1], [1.8, 0.0, 11.7], [1.8, 1.8, 12.71], [0.0, 1.8, 13.75], [1.8, 0.0, 14.27], [0.0, 0.0, 15.31], [0.0, 1.8, 16.35], [1.8, 0.0, 16.87], [1.8, 1.8, 17.91], [-0.0, 1.8, 18.95], [1.8, -0.0, 19.49], [-0.0, 3.59, 20.52], [3.58, 1.8, 21.54], [1.78, 3.59, 22.13], [1.78, 1.8, 23.1], [3.58, 1.79, 24.15], [1.78, 1.79, 38.27], [3.57, 3.59, 36.55], [1.78, 1.8, 34.72], [3.57, 3.59, 32.93], [1.78, 1.79, 31.11], [3.57, 3.59, 29.27], [1.78, 1.79, 27.52], [3.58, 3.59, 25.59]], "largest_force_eV_per_A": 0.071}, "run_times": ["structure search with the learned potential PET-MAD and D3 (29 atoms): 104 s on 16 vCPUs (AMD EPYC).", "r²SCAN+rVV10 potentials and edges of a bulk crystal in our DFT code (6 atoms): 4 s on 16 vCPUs (AMD EPYC).", "HSE06 band edges of a bulk crystal in our DFT code (6 atoms): 6 s on 16 vCPUs (AMD EPYC).", "r²SCAN+rVV10 relaxation of a slab in our DFT code, 2 runs (21 to 29 atoms): 18 to 60 s each on 16 vCPUs (AMD EPYC).", "r²SCAN+rVV10 single point of a slab in our DFT code, 2 runs (21 to 29 atoms): 23 to 59 s each on 16 vCPUs (AMD EPYC).", "r²SCAN+rVV10 relaxation of a slab in our DFT code (8 atoms): 25 s on 16 vCPUs (AMD EPYC).", "r²SCAN+rVV10 single point of a slab in our DFT code (8 atoms): 30 s on 16 vCPUs (AMD EPYC)."]}